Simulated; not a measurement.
{"formula": "Sr5Sn2Sb6", "space_group": "Pbam", "property": "orbital make-up of the electronic states", "method": {"name": "r²SCAN+rVV10, with Löwdin's projections of the states", "program": "our DFT code", "known_error": "In our tests on 61 crystals, our DFT code and VASP agreed within 0.05 eV on a centre and 1 point on a share nine times in ten, but another choice of orbitals often changes a share by 10 to 60% of itself, and typically moves a centre by 0.1 eV, or by 0.3 for an early metal's d and 0.7 for a metal's p."}, "notes": ["Our DFT code projects the states on free atoms' orbitals, made orthogonal by Löwdin's method, and our own script averages over energy, so counts and shares are approximate.", "A shell's centre is the mean energy of the middle 80% of its filled states, over all its element's atoms, and its marks are the means around their 10% and 90% points. Its count includes its share of the bonds, so a formally empty shell has one too.", "Energies are from the valence-band top, and states are counted down to −17 eV. A shell may have gaps between its marks, so its centre is a mean and needn't be a level. Weight in a distant band can pull a mark far out, and the centre too.", "The shares of the highest filled and the lowest empty state are means over any states that are degenerate with them. Those within 0.3 eV can differ, since a flatter band nearby can outweigh that state.", "The rest of the states lies in shells that aren't named, such as most elements' outer s, or in no orbital, as between the atoms. Most metals' empty p shells aren't projected on, so their neighbours' counts and shares take in part of that weight.", "The empty d shell of Sr is projected on for the shares, and not for the counts.", "The d shell of Sr is wide enough to take in part of the neighbours' states, so its weight in the filled states can be too high.", "These states are calculated without spin–orbit coupling, which would split Sb 5p and Sn 5p, and could mix or swap the make-up of the band edges.", "The remaining notes are on the crystal's structure and ground state.", "The ground state's band edges weren't searched for again with spin–orbit coupling, so its gap with that may be too wide. The ground state's two gaps alone don't show whether spin–orbit coupling has inverted the bands."], "caution": "The crystal's structure or ground state is in some doubt; see the notes after the results.", "values": {"filled_shells": {"Sn 5s": {"electrons_per_atom": 1.4, "centre_eV": -8.06, "lower_mark_eV": -10.6, "upper_mark_eV": -5.5}, "Sn 5p": {"electrons_per_atom": 2.6, "centre_eV": null, "lower_mark_eV": null, "upper_mark_eV": -1.9}, "Sb 5s": {"electrons_per_atom": 1.7, "centre_eV": -8.85, "lower_mark_eV": -10.3, "upper_mark_eV": -5.3}, "Sb 5p": {"electrons_per_atom": 4.3, "centre_eV": -1.95, "lower_mark_eV": -4.0, "upper_mark_eV": -0.7}}, "shares_within_0.3_eV_of_the_valence_band_top_percent": {"Sb 5p": 80, "Sr 4d": 13, "Sn 5p": 1, "Sb 5s": 1, "Sn 5s": 1, "the rest": 3}, "shares_within_0.3_eV_of_the_conduction_band_bottom_percent": {"Sb 5p": 38, "Sn 5s": 20, "Sr 4d": 19, "Sn 5p": 11, "Sb 5s": 5, "the rest": 7}, "shares_of_the_highest_filled_state_percent": {"Sb 5p": 90, "Sr 4d": 7, "the rest": 2}, "shares_of_the_lowest_empty_state_percent": {"Sb 5p": 42, "Sr 4d": 22, "Sn 5s": 19, "Sb 5s": 7, "Sn 5p": 5, "the rest": 5}}, "structure": {"cell": {"a": 13.239, "b": 14.817, "c": 4.546}, "sites": [["Sr", "2a", 0, 0, 0], ["Sr", "4g", 0.1261, 0.2441, 0], ["Sr", "4g", 0.1335, 0.5657, 0], ["Sn", "4h", 0.2122, 0.8924, 0.5], ["Sb", "4g", 0.1254, 0.7992, 0], ["Sb", "4h", 0.0733, 0.4002, 0.5], ["Sb", "4h", 0.1689, 0.0802, 0.5]], "relaxed_in": "r²SCAN+rVV10", "starting_structure": "a guess, made by putting other elements into another crystal's structure, and relaxing or resizing it with learned potentials"}, "ground_state": {"method": "r²SCAN+rVV10", "program": "our DFT code", "energy_above_hull_meV_per_atom": 0, "magnetic_order": "none"}, "notes_on_the_results": {"notes": ["Part of Sn 5p lies far down, among the s bands, which pull its lower mark down to −9.1 eV, and can pull its centre too, which comes out at −3.88 eV, so neither is given as a value.", "The remaining notes are on the crystal's structure and ground state.", "In r²SCAN+rVV10, a gap as narrow as this crystal's is often half the real one, or less."]}, "run_times": {"this_property": ["Our DFT code, r²SCAN+rVV10 single point with density of states, 2 runs (26 atoms, 63 k-points, 240-point k-mesh for the density of states): 2.4 to 4.5 min each on 16 vCPUs (Intel Xeon).", "Of these, the runs added for the analysis of the shells (methods run: r²SCAN+rVV10) used 73 vCPU-minutes.", "Of these, the runs added for the analysis of the band edges (methods run: r²SCAN+rVV10) used 38 vCPU-minutes.", "A calculation may also rest on runs that weren't added for it."]}}